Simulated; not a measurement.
{"formula": "LiRaCuF6", "space_group": "P312", "property": "effective masses", "method": {"name": "r²SCAN without spin–orbit coupling or phonons, as the bare bands' conductivity masses, averaged over each edge's carriers at 300 K", "program": "The DFT code and BoltzTraP2 26.3.1"}, "notes": ["A carrier's mass is the harmonic mean over directions.", "The distance to the next band is the least at one k-point, among the states within 0.1 eV of the edge.", "The masses are averaged over magnetic domains.", "Spin–orbit coupling on its heavy atoms can change the masses markedly.", "The moments are held in their order, which a real crystal may have lost at 300 K. Another order, even of nearly the same energy, can halve or double a heavy mass.", "The remaining notes are on the crystal's structure and ground state.", "Nearly all the compounds of Ra from which the hull is built are copies of like elements' compounds, so a missing competing phase is likelier than usual.", "r²SCAN can choose the wrong magnetic order, or give one to a crystal that really has none."], "caution": "Some of these results are doubtful; see the notes after them.", "structure": {"cell": {"a": 5.231, "c": 5.704}, "sites": [["Li", "1a", 0, 0, 0], ["Ra", "1d", "1/3", "2/3", 0.5], ["Cu", "1e", "2/3", "1/3", 0], ["F", "6l", 0.3526, 0.061, 0.1922]], "relaxed_in": "r²SCAN", "starting_structure": "a guess, made by putting other elements into another crystal's structure, with its cell estimated from like compounds, by learned potentials and a fit to DFT's volumes"}, "values": {"electron_mass_mₑ": 33, "electron_masses_by_direction_mₑ": {"in the ab plane": 32, "along c": 34}, "electron_density_of_states_mass_mₑ": 28, "effective_density_of_conduction_states_at_300_K_per_cm3": 3.7e+21, "distance_to_the_next_conduction_band_of_its_spin_eV": 0.0, "hole_mass_mₑ": 9.4, "hole_masses_by_direction_mₑ": {"in the ab plane": 10, "along c": 7.9}, "hole_density_of_states_mass_mₑ": 10, "effective_density_of_valence_states_at_300_K_per_cm3": 8.2e+20, "distance_to_the_next_valence_band_of_its_spin_eV": 0.0}, "ground_state": {"method": "r²SCAN", "program": "dft", "energy_above_hull_meV_per_atom": 1, "magnetic_order": "antiferromagnetic"}, "notes_on_the_results": {"notes": ["The gap of these bands, 2.15 eV, is well under HSE06's, 4.07, but HSE06 can overstate the gaps of such compounds, so either may be the nearer.", "The magnetic cell is twice as large as the crystal's primitive cell. That folds the bands, so the next band can be the same one, brought from another wavevector.", "The remaining notes are on the crystal's structure and ground state.", "Without a U, the gap in r²SCAN of a compound with moments on an open d shell can be several times too narrow."], "on_the_method": {"known_error": "We have no test on magnets or on bands as narrow as its electrons' and holes', whose masses depend strongly on the functional, and whose real carriers often hop as small polarons."}}, "run_times": {"this_property": ["r²SCAN single point with band energies, 6 runs (18 atoms, 168 k-points, spin-polarised): from 61 s (bands at 5 k-points) to 5.8 min (bands at 320 k-points) on 16 vCPUs, summing to 21 min.", "BoltzTraP2, band interpolation and Boltzmann transport (18 atoms, 10 bands, 325 irreducible k-points): 8 s on 4 vCPUs (Intel Xeon).", "Together these used 5.7 vCPU-hours."]}}